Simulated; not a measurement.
{"property": "binding of a point defect to a dislocation", "host": "Au", "host_structure": "fcc", "dislocation": "1/2⟨110⟩ 60° dislocation", "burgers_vector": "1/2⟨110⟩, 2.89 Å long", "line": "⟨110⟩", "glide_plane": "{111}", "defect": "interstitial F", "series": ["Interstitials at the 1/2⟨110⟩ 60° dislocation in Au, by defect", "Interstitial F at the dislocations of Au, by dislocation", "Interstitial F at the 1/2⟨110⟩ 60° dislocation in fcc elements, by host"], "definition": "The defect's energy in the perfect crystal less that at its best place found at the core, each over the same cell without it, so that a positive value means attraction. The defect is defined by the atoms added and removed, and may take any shape.", "cell": "A periodic cell of 630 atoms, 8.7 Å long along the line, has two straight dislocations of opposite sign. Each lies 22 Å from the nearest other, and the cell was strained to cancel its mean normal stresses across the line, which leaves shear stresses of up to 0.6 GPa. Like dislocations repeat every 44 Å on a glide plane, which makes a split or spread core narrower than a lone one. One dislocation takes the defect.", "method": "Plane-wave PAW DFT in our DFT code, at 0 K, with no vibrations or spin–orbit coupling. Every run has a cutoff of 330 eV (the middle of its fade, and below the program's default for many elements), with our DFT code's larger frozen core for Au, and Gaussian smearing of 0.25 eV. PBEsol relaxed the structures, at its own lattice. The values in r²SCAN and RPBE are single points on those, scaled to each one's own volume. Each supercell's energy follows our DFT code's search for lower electronic states, magnetic ones included. The reference is a perfect supercell of 243 atoms with the same length along the line. Forces are under 0.02 eV/Å, with the atoms over 12 Å across the line from the defect held, on a 1×1×2 k-mesh that is shifted by a quarter step. Half-shifted meshes of 2×2×7 and 3×3×7 in the two cells, run from the same moments with no new search, change PBEsol's binding by +0.03 eV, which is added to each method's value. They also decide between places within 0.08 eV.", "search": "At the core the learned potential PET-MAD made 72 relaxations, from unlike hollows and other places and from random leaps. DFT relaxed 4 structures: the lowest of those. The perfect crystal was searched likewise, with 4 in DFT.", "known_errors": "This kind of calculation narrowly missed its check against measurements. r²SCAN gave 9 of 13 bindings within a factor of 1.5 (median error 18%), while H in Al, N in Fe, O in Ta and Ag in Al were 36 to 70% too weak. Differences between like cases had 13 of 16 signs right, but a median error of 53%, where 50% was allowed. That covers only the hosts Al, Fe, Ni, Cu, Ag, Ta and W. In a test with embedded-atom potentials, this cell bound a vacancy 15% more strongly in Al and 26% more strongly in Cu than a cell over twice as wide. In 5 DFT repeats, a line at least half as long again changed the binding by 0.015 eV (3%) on average. In 11 random cases, a search twice as wide and from another seed changed none by over 0.03 eV (3%). On nine bindings in Al, Cu, Mo and W, eight of them in smaller cells, r²SCAN in VASP differed by 0.012 eV (2%) on average, and by at most 0.035 eV (9%). On 27 in Al, Nb and Ta it differed by 0.029 eV (4%) on average, and most for Fe, whose moments differed too: by 0.12 eV (14%) in Ta, and by 0.23 eV in Nb, where our DFT code found no binding. In 58 tests of r²SCAN, PBEsol and RPBE on small cells, these settings gave forces within 0.5% of those at 600 eV with the default cores.", "binding_energy_eV": {"PBEsol": 0.98, "r²SCAN": 0.88, "RPBE": 0.83}, "agreement": "All find attraction. They span 0.15 eV, or 17% of their mean size.", "structures_in_PBEsol": {"about": "Of the main states. Atoms are given in Å from the guest, with z along the line, and at the core y normal to {111}. The crystal's nearest neighbours are 2.89 Å apart. An interstitial's clean site is the six nearest atoms of the clean cell. A Löwdin charge depends on its basis, and suits only a comparison of the two places.", "clean_core": {"atoms_unlike_the_crystal's_by_common_neighbour_analysis_in_2.89_ang_of_line": {"hcp": 7, "other": 5}}, "at_the_core": {"ang_from_the_core's_middle": 2.9, "side": "away from the extra half-plane (stretched)", "clean_site's_Voronoi_volume_percent_over_the_crystal's": 2.9, "nearest_atoms": "5 Au at 2.24–2.71 Å", "host_atoms_that_moved_over_0.3_bonds": 0, "Lowdin_charge_e": -0.62, "moment_added_to_the_cell_muB": 0.0, "atoms": ["F 0.00 0.00 0.00", "Au -2.23 -0.23 -0.02", "Au 0.31 2.34 0.05", "Au 1.61 -0.15 1.73", "Au 1.59 -0.18 -1.78", "Au 0.78 -2.59 -0.13", "Au -1.61 -2.58 1.36", "Au -1.84 -0.15 2.83", "Au -1.61 -2.57 -1.52", "Au -1.83 -0.14 -2.87", "Au 0.15 2.08 -2.79", "Au -2.42 2.20 -1.40", "Au 0.17 2.11 2.87", "Au -2.41 2.20 1.45", "Au 0.75 -2.59 2.75", "Au 2.89 2.22 -1.36", "Au 3.91 -0.07 0.00", "Au 2.91 2.24 1.55", "Au 0.76 -2.60 -2.99", "Au 3.15 -2.51 1.26"]}, "in_the_perfect_crystal": {"nearest_atoms": "4 Au at 2.20–2.23 Å", "host_atoms_that_moved_over_0.3_bonds": 0, "Lowdin_charge_e": -0.61, "moment_added_to_the_cell_muB": 0.0, "atoms": ["F 0.00 0.00 0.00", "Au 2.05 0.80 -0.04", "Au -0.11 -2.21 -0.03", "Au -1.21 0.80 1.68", "Au -1.18 0.79 -1.71", "Au 2.40 -1.72 1.41", "Au 1.56 0.63 2.82", "Au 2.40 -1.72 -1.46", "Au -0.10 -1.72 2.83", "Au 1.56 0.63 -2.88", "Au -0.10 -1.72 -2.87", "Au 0.74 2.97 1.42", "Au 0.74 2.97 -1.46", "Au -2.59 -1.73 1.42", "Au -2.59 -1.73 -1.45", "Au -1.78 3.01 -0.02", "Au -3.48 0.63 -0.02"]}}, "run_times": ["PBEsol relaxation of the host alone in the dipole's cell, with a search for lower electronic states, in our DFT code (630 atoms): 240 s on one H200.", "a search of a defect's sites and shapes, with the learned potential PET-MAD, 2 runs (243 to 630 atoms): 322 to 638 s each on 16 vCPUs (Intel Xeon).", "PBEsol relaxation of the defect in the dipole's cell, with a search for lower electronic states, in our DFT code, 4 runs (631 atoms): 167 to 177 s each on one H100.", "PBEsol single point of the host alone in the dipole's cell, on a finer mesh, in our DFT code (630 atoms): 78 s on one H200.", "PBEsol single point of the defect in the dipole's cell, on a finer mesh, in our DFT code (631 atoms): 158 s on one H100.", "r²SCAN single point of the defect in the dipole's cell, with a search for lower electronic states, in our DFT code (631 atoms): 216 s on one H100.", "r²SCAN single point of the host alone in the dipole's cell, with a search for lower electronic states, in our DFT code (630 atoms): 214 s on one H100.", "RPBE single point of the defect in the dipole's cell, with a search for lower electronic states, in our DFT code (631 atoms): 139 s on one H100.", "RPBE single point of the host alone in the dipole's cell, with a search for lower electronic states, in our DFT code (630 atoms): 135 s on one H100.", "PBEsol relaxation of the host alone in the perfect supercell, with a search for lower electronic states, in our DFT code (243 atoms): 644 s on 16 vCPUs (AMD EPYC).", "PBEsol relaxation of the defect in the perfect supercell, with a search for lower electronic states, in our DFT code, 4 runs (244 atoms): 26 to 29 s each on one H100.", "PBEsol single point of the host alone in the perfect supercell, on a finer mesh, in our DFT code (243 atoms): 26 s on one H100.", "PBEsol single point of the defect in the perfect supercell, on a finer mesh, in our DFT code (244 atoms): 26 s on one H100.", "r²SCAN single point of the defect in the perfect supercell, with a search for lower electronic states, in our DFT code (244 atoms): 33 s on one H100.", "r²SCAN single point of the host alone in the perfect supercell, with a search for lower electronic states, in our DFT code (243 atoms): 846 s on 16 vCPUs (AMD EPYC).", "RPBE single point of the defect in the perfect supercell, with a search for lower electronic states, in our DFT code (244 atoms): 22 s on one H100.", "RPBE single point of the host alone in the perfect supercell, with a search for lower electronic states, in our DFT code (243 atoms): 603 s on 16 vCPUs (AMD EPYC)."]}